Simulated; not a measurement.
{"formula": "Fe8RhS8", "space_group": "Fmmm", "property": "altermagnetism and spin splitting", "method": {"name": "r²SCAN", "program": "dft", "known_error": "Its classing of a given order agreed with a second analysis for all 137 antiferromagnets in our tests, so it is as sure as the calculated order and structure."}, "notes": ["The remaining notes are on the crystal's structure and ground state.", "r²SCAN can give a metal moments that are too large, or that the real one lacks, and can choose the wrong order."], "structure": {"cell": {"a": 10.208, "b": 10.332, "c": 10.651}, "sites": [["Fe", "32p", 0.1231, 0.1208, 0.3722], ["Rh", "4a", 0, 0, 0], ["S", "8f", 0.25, 0.25, 0.25], ["S", "8g", 0.2408, 0, 0], ["S", "8h", 0, 0.245, 0], ["S", "8i", 0, 0, 0.2271]], "relaxed_in": "r²SCAN", "starting_structure": "a guess, made by putting other elements into another crystal's structure, and relaxing or resizing it with learned potentials"}, "values": {"is_altermagnet": false, "largest_spin_moment_within_a_sphere_μB": 2.97, "best_other_order_less_best_altermagnet_meV_per_magnetic_atom": -107}, "ground_state": {"method": "r²SCAN", "program": "dft", "energy_above_hull_meV_per_atom": 24, "magnetic_order": "antiferromagnetic"}, "notes_on_the_results": {"notes": ["In the calculated order, spins are parallel out to 2.51 Å, and opposed in all of the Fe–Fe pairs at 2.72 Å and in none at 3.54 Å. The real crystal's pattern can be another.", "It isn't an altermagnet, since a translation takes one spin's atoms to the other's, which makes the two spins' bands the same at every k-point. Of the orders that were searched, the best altermagnet lies 107 meV per Fe higher. That compares the best order of each sort on the structure and k-points of the search's rougher runs, and so leaves out what each gains by relaxing.", "The remaining notes are on the crystal's structure and ground state.", "The crystal's relaxation began in space group Fm-3m with 17 atoms in the primitive cell, and didn't keep that symmetry."]}}